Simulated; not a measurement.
{"material": "Fddd SrN₆(001) on Cmcm SnSe(010)", "family": "junctions of semiconductors and insulators", "design": {"substrate": "SnSe Cmcm", "film": "SrN6", "fit": 1}, "method": "One abrupt interface between two stoichiometric slabs in vacuum, at 0 K, with the film strained to the substrate. Indices are on the axes of each space group's standard setting. Each crystal was relaxed beforehand in r²SCAN+rVV10 in VASP. The learned potential PET-MAD ranked its faces and endings, and with D3 chose the arrangement, and but for magnetic metals and some other magnets set the film's thinning and inner displacements and each slab's far face, which DFT holds as they are. r²SCAN+rVV10 in our DFT code (PAW, 480 eV, dipole correction) relaxed up to 6 Å on each side of the interface, and the same atoms of each slab alone, for up to three pairs of endings. The values are those of the pair with the highest work of separation less the cost of its two cuts, which is the potential's. Band edges are those of the unstrained bulk crystals in HSE06, plus any spin–orbit shift from r²SCAN in VASP, lined up by the atoms' potentials in each slab's middle, and followed to the interface along any field there.", "check_against_measurements": {"summary": "The valence offsets were compared with published measurements on 103 pairs, whatever face was measured, and the conduction offsets on 40, many of them derived from measured gaps. They were 0.91 and 0.93 eV off (root mean square). Half of the valence offsets were within 0.38 eV, but 19 missed by over 1 eV, and the worst by 3.9 eV. Sorted afterwards, those with a face that is said to be made neutral by a partly filled plane, or with a warning of a field, did no better than predicting no change, and those with a gap of over 6 eV were about 1.2 eV off. The work and the dipole are unchecked. About a fifth of the library was added after this comparison: most of its magnets, ordered alloys and semimetals, every crystal of over 24 atoms, and those with Pr, Nd or a noble gas.", "properties": {"valence offset": {"bar": "missed, with a mean error in a change of 0.92 eV, against a bar of 0.35 and 1.76 for predicting no change", "least_change_taken_as_resolved": "0.95 eV"}, "conduction offset": {"bar": "missed, with a mean error in a change of 0.70 eV, against a bar of 0.35 and 1.42 for predicting no change", "least_change_taken_as_resolved": "0.95 eV"}}}, "known_limit": "An outer plane is only partly filled on SrN₆(001) (which keeps N₃ of a plane of N₆). Such a face's bare levels may be far from a real surface's, and so may the line-up where the crystals hardly bond. The comparison with measurements didn't count these among its partly filled polar planes. Where a line on other endings gives only their values, their warnings weren't printed. Such an ending may have a field, charge in its bands, next to no gap or rearranged atoms, as about half of those in a test of junctions did. Our DFT code often warns that a k-mesh, which is shifted off Γ, lacks the crystal's symmetry. For 107 bulk crystals with that warning, the HSE06 gaps were within 0.1 eV of VASP's. Its effect on the slabs is untested.", "warnings": ["Nothing tests whether the two crystals would react, or whether this interface could be grown. Other faces, endings or oxygen contents can give very different values."], "caution": "Some of these results are doubtful; see the notes after them.", "substrate": {"formula": "SnSe", "space_group": "Cmcm", "lattice_lengths_A": [4.255, 11.738, 4.228], "face": "(010)", "cells_in_the_ending": 1, "outer_planes_before_relaxing": "SnSe, SnSe at 2.8 Å", "hse06_gap_eV": 0.49, "r2scan_rvv10_gap_without_spin_orbit_coupling_eV": 0.32, "spin_orbit_coupling_included": true, "bare_ionisation_energy_eV": 4.44, "bare_electron_affinity_eV": 3.95}, "film": {"formula": "SrN6", "space_group": "Fddd", "lattice_lengths_A": [6.105, 11.567, 11.611], "face": "(001)", "cells_in_the_ending": 1, "outer_planes_before_relaxing": "N₃, Sr at 1.5 Å, N₆ at 2.9 Å", "note": "The lattice lengths are the unstrained crystal's, and the bare levels the strained film's.", "hse06_gap_eV": 4.91, "r2scan_rvv10_gap_without_spin_orbit_coupling_eV": 4.04, "spin_orbit_coupling_included": true, "bare_ionisation_energy_eV": 7.98, "bare_electron_affinity_eV": 3.07}, "fit": "2 cells of SrN₆(001) on 4 of SnSe(010), with [100] along [101], in 72.0 Å² and 162 atoms; the film is strained by +3.7% and −1.8% in the plane and +0.9% along its normal", "values": {"valence_offset_eV": -3.71, "conduction_offset_eV": 0.71, "work_of_separation_J_per_m2": 0.19, "shortest_distance_across_A": 3.3, "interface_dipole_eV": -0.17, "alignment": "straddling (type I), with the lower conduction edge in SnSe and the higher valence edge in SnSe"}, "standard_errors": {}, "definitions": {"valence_offset_eV": "The film's valence edge less the substrate's.", "conduction_offset_eV": "The film's conduction edge less the substrate's.", "work_of_separation_J_per_m2": "The energy to part the interface into two relaxed slabs, with the film still strained.", "shortest_distance_across_A": "The shortest distance between an atom of the substrate and one of the film.", "interface_dipole_eV": "How far joining raises the film's levels against the substrate's, from where a common vacuum level puts them."}, "search": ["the learned potential PET-MAD, with D3's dispersion, relaxed 32 placings of 2 pairs of endings, and has a work of separation of 0.26 J/m² for this one", "SnSe ends, before relaxing and in one cell of its face, in SnSe, SnSe at 2.8 Å", "SrN₆ ends, before relaxing and in one cell of its face, in N₃, Sr at 1.5 Å, N₆ at 2.9 Å"], "other_endings": ["in the same DFT with SrN₆ ending in another arrangement of the same planes, which ranks 0.04 J/m² behind: valence offset −2.88 eV, conduction offset +1.54 eV, dipole −0.14 eV and work of separation 0.21 J/m² (its joined cell's furthest atom, of N, moved 1.08 Å; less sure, for a slab that may have changed form)"], "bonding": "shortest distance across 3.30 Å (N–Sn, the film's atom first); contacts within 1.17 times their covalent radii and 0.7 Å of both atoms' shortest: none", "structure": {"cell_A": [[4.228, 4.255, 0.0], [-8.457, 8.51, 0.0], [0.0, 0.0, 57.6]], "symbols": "Sn Se Se Sn Sn Se Se Sn Sn Se Se Sn Sn Se Se Sn Sn Se Se Sn Sn Se Se Sn Sn Se Se Sn Sn Se Se Sn Sn Se Se Sn Sn Se Se Sn Sn Se Se Sn Sn Se Se Sn Sn Se Se Sn Sn Se Se Sn Sn Se Se Sn Sn Se Se Sn N N N Sr N N N N N N Sr N N N N N N Sr N N N N N N Sr N N N N N N Sr N N N N N N Sr N N N N N N Sr N N N N N N Sr N N N N N N Sr N N N N N N Sr N N N N N N Sr N N N N N N Sr N N N N N N Sr N N N N N N Sr N N N", "substrate_atoms": 64, "positions_from_the_learned_potential_A": [[-3.31, 4.09, 6.73], [-1.04, 6.31, 6.97], [-3.16, 4.18, 9.43], [-1.21, 6.19, 9.68], [-3.17, 6.38, 12.66], [-1.06, 4.26, 12.91], [-3.17, 6.38, 15.37], [-1.06, 4.26, 15.62], [-3.17, 4.26, 18.53], [-1.06, 6.38, 18.78], [-3.17, 4.26, 21.24], [-1.06, 6.38, 21.48], [-3.34, 6.17, 24.45], [-1.1, 8.49, 24.76], [-3.02, 6.17, 27.13], [-1.25, 4.02, 27.41], [-3.31, 8.34, 6.73], [-5.26, 6.31, 6.97], [-3.16, 8.43, 9.43], [-5.44, 6.19, 9.68], [-3.17, 10.64, 12.66], [-1.06, 8.51, 12.91], [-3.17, 10.64, 15.37], [-1.06, 8.51, 15.62], [-3.17, 8.51, 18.53], [-5.29, 6.38, 18.78], [-3.17, 8.51, 21.24], [-5.29, 6.38, 21.48], [-3.21, 10.28, 24.41], [-5.15, 8.31, 24.73], [-3.23, 10.63, 27.07], [-1.13, 8.17, 27.51], [-7.54, 8.34, 6.73], [-5.26, 10.57, 6.97], [-7.38, 8.43, 9.43], [-5.44, 10.45, 9.68], [1.06, 2.13, 12.66], [-5.29, 8.51, 12.91], [1.06, 2.13, 15.37], [-5.29, 8.51, 15.62], [-7.4, 8.51, 18.53], [-5.29, 10.64, 18.78], [-7.4, 8.51, 21.24], [-5.29, 10.64, 21.48], [0.9, 1.9, 24.47], [3.11, 4.23, 24.71], [1.18, 1.9, 27.16], [-5.48, 8.3, 27.48], [0.92, 4.09, 6.73], [-1.04, 2.06, 6.97], [1.07, 4.18, 9.43], [-1.21, 1.94, 9.68], [1.06, 6.38, 12.66], [3.17, 4.26, 12.91], [1.06, 6.38, 15.37], [3.17, 4.26, 15.62], [1.06, 4.26, 18.53], [-1.06, 2.13, 18.78], [1.06, 4.26, 21.24], [-1.06, 2.13, 21.48], [0.98, 6.04, 24.46], [-0.93, 4.04, 24.68], [0.99, 6.37, 27.16], [3.12, 3.91, 27.42], [0.34, 7.41, 50.87], [-6.98, 8.89, 50.87], [-2.92, 3.81, 50.87], [-1.78, 5.28, 49.23], [0.32, 6.24, 47.83], [-5.99, 10.7, 47.83], [0.33, 7.41, 47.82], [-0.72, 2.09, 48.0], [-0.63, 3.26, 47.98], [-0.82, 0.93, 47.98], [1.39, 4.22, 46.42], [0.44, 2.26, 44.97], [-1.88, 1.91, 44.97], [-0.72, 2.1, 44.97], [-1.78, 5.27, 44.95], [-5.05, 11.49, 44.96], [-0.61, 5.45, 44.95], [0.34, 7.4, 43.54], [-2.26, 4.21, 41.91], [-7.62, 8.46, 41.9], [-1.77, 5.27, 41.91], [1.39, 4.22, 42.16], [1.88, 5.28, 42.17], [0.9, 3.15, 42.16], [-0.72, 2.08, 40.53], [2.56, 4.39, 39.11], [0.23, 4.04, 39.12], [1.39, 4.23, 39.11], [0.33, 7.4, 39.09], [-7.17, 9.36, 39.1], [-2.73, 3.32, 39.09], [-1.77, 5.27, 37.68], [-0.15, 6.33, 36.06], [-5.51, 10.59, 36.04], [0.34, 7.39, 36.05], [-0.72, 2.09, 36.31], [-0.23, 3.15, 36.31], [3.02, 5.28, 36.3], [1.37, 4.23, 34.67], [0.42, 2.18, 33.07], [-1.92, 2.05, 33.09], [-0.75, 2.11, 33.07], [-1.8, 5.31, 33.2], [-5.09, 11.7, 33.18], [-0.62, 5.3, 33.17], [0.29, 7.46, 31.9], [-2.54, 4.45, 30.16], [-7.2, 8.19, 30.1], [-1.96, 5.46, 30.23], [-6.01, 9.54, 50.87], [-0.63, 6.76, 50.87], [-5.04, 10.19, 50.87], [-3.9, 11.67, 49.23], [-6.03, 8.36, 47.83], [-3.88, 4.32, 47.83], [-6.01, 9.54, 47.82], [-2.84, 8.48, 48.0], [-2.75, 9.64, 47.98], [-2.93, 7.31, 47.98], [-4.96, 6.35, 46.42], [-1.67, 8.64, 44.97], [-4.0, 8.29, 44.97], [-2.84, 8.49, 44.97], [-3.9, 11.65, 44.95], [-2.94, 5.1, 44.96], [-6.96, 7.58, 44.95], [-6.0, 9.53, 43.54], [-4.37, 10.59, 41.91], [-1.28, 6.33, 41.9], [-3.88, 11.65, 41.91], [-4.95, 6.34, 42.16], [-4.46, 7.4, 42.17], [-1.21, 9.53, 42.16], [-2.83, 8.46, 40.53], [-3.79, 6.52, 39.11], [-6.11, 6.16, 39.12], [-4.95, 6.36, 39.11], [-6.01, 9.53, 39.09], [-0.83, 7.23, 39.1], [-4.84, 9.7, 39.09], [-3.89, 11.66, 37.68], [-6.49, 8.46, 36.06], [-3.39, 4.2, 36.04], [-6.0, 9.52, 36.05], [-2.84, 8.47, 36.31], [-2.34, 9.53, 36.31], [-3.33, 7.41, 36.3], [-4.97, 6.36, 34.68], [-1.69, 8.57, 33.15], [-4.02, 8.42, 33.15], [-2.86, 8.49, 33.13], [-3.92, 11.69, 33.21], [-2.97, 5.32, 33.2], [-6.98, 7.42, 33.21], [-6.0, 9.53, 31.9], [-4.39, 10.58, 30.26], [-1.36, 6.46, 30.25], [-3.67, 11.51, 30.2]], "relaxed_positions_A": [[-3.31, 4.09, 6.73], [-1.04, 6.31, 6.97], [-3.16, 4.18, 9.43], [-1.21, 6.19, 9.68], [-3.17, 6.38, 12.66], [-1.06, 4.26, 12.91], [-3.17, 6.38, 15.37], [-1.06, 4.26, 15.62], [-3.17, 4.26, 18.53], [-1.06, 6.38, 18.78], [-3.17, 4.26, 21.24], [-1.06, 6.38, 21.48], [-3.22, 6.18, 24.42], [-1.0, 8.49, 24.7], [-3.04, 6.29, 27.11], [-1.15, 4.11, 27.32], [-3.31, 8.34, 6.73], [-5.26, 6.31, 6.97], [-3.16, 8.43, 9.43], [-5.44, 6.19, 9.68], [-3.17, 10.64, 12.66], [-1.06, 8.51, 12.91], [-3.17, 10.64, 15.37], [-1.06, 8.51, 15.62], [-3.17, 8.51, 18.53], [-5.29, 6.38, 18.78], [-3.17, 8.51, 21.24], [-5.29, 6.38, 21.48], [-3.16, 10.37, 24.38], [-5.17, 8.43, 24.67], [-3.12, 10.64, 27.08], [-1.06, 8.26, 27.41], [-7.54, 8.34, 6.73], [-5.26, 10.57, 6.97], [-7.38, 8.43, 9.43], [-5.44, 10.45, 9.68], [1.06, 2.13, 12.66], [-5.29, 8.51, 12.91], [1.06, 2.13, 15.37], [-5.29, 8.51, 15.62], [-7.4, 8.51, 18.53], [-5.29, 10.64, 18.78], [-7.4, 8.51, 21.24], [-5.29, 10.64, 21.48], [1.02, 1.91, 24.46], [3.21, 4.24, 24.67], [1.19, 2.02, 27.18], [-5.37, 8.36, 27.38], [0.92, 4.09, 6.73], [-1.04, 2.06, 6.97], [1.07, 4.18, 9.43], [-1.21, 1.94, 9.68], [1.06, 6.38, 12.66], [3.17, 4.26, 12.91], [1.06, 6.38, 15.37], [3.17, 4.26, 15.62], [1.06, 4.26, 18.53], [-1.06, 2.13, 18.78], [1.06, 4.26, 21.24], [-1.06, 2.13, 21.48], [1.06, 6.14, 24.45], [-0.94, 4.17, 24.63], [1.1, 6.4, 27.18], [3.2, 4.01, 27.36], [0.27, 7.42, 50.83], [-7.04, 8.89, 50.83], [-2.99, 3.81, 50.84], [-1.85, 5.29, 49.19], [0.25, 6.24, 47.8], [-6.06, 10.71, 47.8], [0.27, 7.41, 47.78], [-0.79, 2.1, 47.96], [-0.7, 3.26, 47.95], [-0.88, 0.93, 47.94], [1.32, 4.22, 46.39], [0.38, 2.27, 44.93], [-1.95, 1.91, 44.94], [-0.79, 2.11, 44.93], [-1.85, 5.28, 44.91], [-5.12, 11.49, 44.92], [-0.68, 5.45, 44.91], [0.27, 7.41, 43.5], [-2.33, 4.21, 41.88], [-7.69, 8.47, 41.86], [-1.84, 5.27, 41.88], [1.32, 4.22, 42.13], [1.82, 5.28, 42.14], [0.83, 3.16, 42.12], [-0.79, 2.09, 40.49], [2.49, 4.39, 39.07], [0.16, 4.04, 39.08], [1.33, 4.24, 39.07], [0.27, 7.4, 39.05], [-7.23, 9.36, 39.06], [-2.79, 3.33, 39.06], [-1.84, 5.28, 37.64], [-0.21, 6.34, 36.02], [-5.57, 10.59, 36.0], [0.28, 7.4, 36.02], [-0.79, 2.09, 36.27], [-0.3, 3.15, 36.28], [2.95, 5.29, 36.27], [1.31, 4.22, 34.6], [0.36, 2.13, 33.13], [-1.98, 2.06, 33.13], [-0.81, 2.1, 33.12], [-1.86, 5.27, 33.22], [-5.16, 11.73, 33.17], [-0.69, 5.23, 33.17], [0.21, 7.44, 31.83], [-2.71, 4.51, 30.2], [-7.29, 8.13, 30.19], [-2.14, 5.52, 30.29], [-6.07, 9.54, 50.83], [-0.7, 6.76, 50.83], [-5.1, 10.2, 50.84], [-3.96, 11.67, 49.19], [-6.09, 8.37, 47.8], [-3.94, 4.33, 47.8], [-6.08, 9.54, 47.78], [-2.9, 8.48, 47.96], [-2.81, 9.65, 47.95], [-3.0, 7.32, 47.94], [-5.02, 6.35, 46.39], [-1.74, 8.65, 44.93], [-4.07, 8.3, 44.94], [-2.9, 8.49, 44.93], [-3.96, 11.66, 44.91], [-3.01, 5.11, 44.92], [-7.02, 7.58, 44.91], [-6.07, 9.53, 43.5], [-4.44, 10.59, 41.88], [-1.34, 6.34, 41.86], [-3.95, 11.66, 41.88], [-5.02, 6.35, 42.13], [-4.52, 7.41, 42.14], [-1.28, 9.54, 42.12], [-2.9, 8.47, 40.49], [-3.85, 6.52, 39.07], [-6.18, 6.17, 39.08], [-5.02, 6.37, 39.07], [-6.08, 9.53, 39.05], [-0.89, 7.24, 39.06], [-4.91, 9.71, 39.06], [-3.95, 11.66, 37.64], [-6.56, 8.47, 36.02], [-3.46, 4.21, 36.0], [-6.06, 9.53, 36.02], [-2.91, 8.48, 36.27], [-2.41, 9.54, 36.28], [-3.39, 7.41, 36.27], [-5.03, 6.35, 34.62], [-1.75, 8.53, 33.2], [-4.09, 8.43, 33.2], [-2.92, 8.48, 33.18], [-3.98, 11.68, 33.22], [-3.03, 5.31, 33.23], [-7.04, 7.38, 33.24], [-6.06, 9.51, 31.83], [-4.32, 10.43, 30.35], [-1.57, 6.54, 30.35], [-3.69, 11.41, 30.28]], "largest_force_eV_per_A": 0.207}, "notes_on_the_results": {"warnings": ["In the joined cell, through much of the slab of SrN₆, some distances between neighbours have changed by about 0.3 Å beyond any strain, so it may no longer have the structure that is named."]}, "run_times": ["structure search with the learned potential PET-MAD and D3 (162 atoms): 643 s on 16 vCPUs (AMD EPYC).", "r²SCAN+rVV10 potentials and edges of a bulk crystal in our DFT code, 2 runs (4 to 14 atoms): 6 to 7 s each on 16 vCPUs (AMD EPYC).", "HSE06 band edges of a bulk crystal in our DFT code, 2 runs (4 to 14 atoms): 9 to 13 s each on 16 vCPUs (AMD EPYC).", "r²SCAN+rVV10 relaxation of a slab in our DFT code, 5 runs (64 to 162 atoms): 68 to 1,914 s each on 16 vCPUs (AMD EPYC).", "r²SCAN+rVV10 single point of a slab in our DFT code, 5 runs (64 to 162 atoms): 41 to 320 s each on 16 vCPUs (AMD EPYC, Intel Xeon)."]}